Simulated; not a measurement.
{"property": "energy of slip along a plane", "host": "GaP", "host_structure": "zinc-blende", "slip": "slip by 1/6[1 1 -2] on (1 1 1), in the glide set", "series": ["The slip by 1/6[1 1 -2] on (1 1 1), in the glide set in zinc-blende crystals", "Slip in zinc-blende GaP"], "definition": "It's the generalised stacking-fault energy: the excess over the perfect crystal, for each unit of area, as the crystal above a plane slips on that below. Its highest value is the unstable fault energy, and isn't a dislocation's Peierls barrier. On the straight path the atoms and the cell relax only along the normal. No atom relaxes along the vector, and the plane keeps its smallest cell, so a lower route may exist.", "method": "r²SCAN, with plane waves and PAW, in a leaning periodic cell of 14 atoms with no vacuum, and one slip plane in its 22 Å. The learned potential PET-MAD mapped 99 shifts, up to 0.8 Å to either side of the straight path. It found no route over 4% lower, and r²SCAN's top fell by under 2% when it was shaken and freed sideways. The plane waves faded out smoothly about a cutoff of 360 eV, with Gaussian smearing of 0.05 eV, and energies are taken to zero width. It was relaxed on 7×7×1 (generalised) k-points, and its energy is on 12×12×1 (generalised). The DFT code's search for lower electronic states ran on each final structure, and included magnetic ones. HSE06, PBEsol and LDA repeated the highest points and the end as single points on r²SCAN's structures, at 300, 300 and 300 eV. The structures were scaled by 0.998 for PBEsol and 0.989 for LDA, which brings the pure host to that functional's own volume. HSE06 took the coarser mesh, and its energies add r²SCAN's change from that to the finer one. There is no spin–orbit coupling, and no vibration or temperature. Neighbours are listed out to 2.88 Å, or to 1.22 times the nearest one's distance if that is more.", "known_errors": "The energy of slip hasn't been checked against measurements. Cells half as long again moved six curves' tops by 0.3% on average. A search on a wider grid, with about four times the points, found no lower unbroken path for any of 20 curves drawn at random.", "geometry_r2SCAN": {"vector_in_the_printed_cells_ang": [1.928, 1.113, 0.0], "its_length_ang": 2.226, "gap_between_the_atomic_planes_ang": 0.787}, "straight_path": {"highest_energy_mJ_per_m2": {"r2SCAN": 1437, "HSE06": 1447, "PBEsol": 1412, "LDA": 1479}, "agreement": "The methods agree on the sign. They span 67, or 5% of their mean size.", "its_share_of_the_vector": 0.5, "steepest_slope_r2SCAN_GPa": 21.27, "curve_r2SCAN": {"share_of_the_vector": [0.1, 0.2, 0.3, 0.4, 0.5, 0.6, 0.7, 0.8, 0.9, 1.0], "energy_mJ_per_m2": [232, 687, 1097, 1352, 1437, 1360, 1114, 717, 273, 46.4], "restoring_stress_GPa": [18.08, 20.77, 15.24, 7.59, 0.17, -7.21, -14.78, -20.21, -17.61, 0.0], "expansion_along_the_normal_ang": [0.04, 0.11, 0.17, 0.22, 0.23, 0.23, 0.19, 0.12, 0.07, 0.04], "gap_on_the_mesh_eV": [1.54, 0.98, 0.66, 0.54, 0.51, 0.56, 0.69, 0.96, 1.46, 1.85], "shortest_distance_across_the_plane_ang": ["P–Ga 2.28", "P–Ga 2.24", "P–Ga 2.22", "P–Ga 2.22", "P–Ga 2.21", "P–Ga 2.22", "P–Ga 2.22", "P–Ga 2.24", "P–Ga 2.28", "P–Ga 2.36"]}, "at_the_highest_point_r2SCAN": {"on_the_coarser_mesh_mJ_per_m2": 1458, "nearest_inequivalent_atoms": [{"element": "P", "height_ang": -3.66, "neighbours_ang": "1 Ga at 2.354, 3 Ga at 2.361", "bader_charge_e": -0.91}, {"element": "Ga", "height_ang": -2.87, "neighbours_ang": "1 P at 2.330, 3 P at 2.361", "bader_charge_e": 0.95}, {"element": "P", "height_ang": -0.54, "neighbours_ang": "2 Ga at 2.214, 1 Ga at 2.330", "bader_charge_e": -0.94}, {"element": "Ga", "height_ang": 0.54, "neighbours_ang": "2 P at 2.214, 1 P at 2.331", "bader_charge_e": 0.9}, {"element": "P", "height_ang": 2.88, "neighbours_ang": "1 Ga at 2.331, 3 Ga at 2.361", "bader_charge_e": -0.92}, {"element": "Ga", "height_ang": 3.66, "neighbours_ang": "1 P at 2.355, 3 P at 2.361", "bader_charge_e": 0.93}], "cell_ang": [[3.855, 0.0, 0.0], [1.928, 3.339, 0.0], [-0.964, 1.669, 22.268]], "atoms_ang": ["Ga 1.928 1.113 0.298", "P 1.928 1.113 2.652", "Ga 3.855 2.226 3.445", "P 3.855 2.226 5.799", "Ga 1.928 3.339 6.588", "P 1.928 3.339 8.918", "Ga 2.891 1.669 10.007", "P 2.891 1.669 12.337", "Ga 0.964 2.782 13.126", "P 0.964 2.782 15.481", "Ga 2.891 3.895 16.273", "P 2.891 3.895 18.627", "Ga 2.891 1.669 19.420", "P 2.891 1.669 21.774"]}}, "energy_at_the_straight_path's_end_mJ_per_m2": {"r2SCAN": 46.4, "PBEsol": 37.8, "LDA": 40.5}, "perfect_crystal_r2SCAN": {"space_group": "F-43m (216)", "unstrained_cell_to_which_the_indices_refer": {"a_ang": 5.452, "b_ang": 5.452, "c_ang": 5.452, "alpha": 90.0, "beta": 90.0, "gamma": 90.0}, "bulk_modulus_at_fixed_shape_and_sites_GPa": 88, "unstrained_gap_eV": 1.85, "atoms": [{"element": "Ga", "neighbours_ang": "4 P at 2.361", "bader_charge_e": 0.92}, {"element": "P", "neighbours_ang": "4 Ga at 2.361", "bader_charge_e": -0.92}]}, "run_times": ["r²SCAN relaxation of the perfect crystal, in the DFT code (2 atoms): 7 s on 8 vCPUs (AMD EPYC).", "a search of paths of slip on the learned potential PET-MAD (8 atoms): 19 s on 16 vCPUs (AMD EPYC).", "r²SCAN single points of the perfect crystal, in the DFT code (14 atoms): 36 s on 8 vCPUs (AMD EPYC).", "r²SCAN relaxations and single points along a slip, in the DFT code, 2 runs (14 atoms): 36 to 427 s each on 16 vCPUs (AMD EPYC, Intel Xeon).", "HSE06 single points on r²SCAN's structures, in the DFT code (14 atoms): 116 s on 16 vCPUs (Intel Xeon).", "PBEsol search for the perfect crystal's volume, in the DFT code (2 atoms): 5 s on 8 vCPUs (AMD EPYC).", "PBEsol single points on r²SCAN's structures, in the DFT code (14 atoms): 55 s on 16 vCPUs (Intel Xeon).", "LDA search for the perfect crystal's volume, in the DFT code (2 atoms): 5 s on 8 vCPUs (AMD EPYC).", "LDA single points on r²SCAN's structures, in the DFT code (14 atoms): 33 s on 16 vCPUs (Intel Xeon)."]}